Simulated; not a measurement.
{"material": "I4/mmm Sr₂TiO₄(001) on P6₃/mmc Al₅C₃N(0001)", "family": "junctions of semiconductors and insulators", "design": {"substrate": "Al5C3N", "film": "Sr2TiO4", "fit": 1}, "method": "One abrupt interface between two stoichiometric slabs in vacuum, at 0 K, with the film strained to the substrate. Indices are on the axes of each space group's standard setting. Each crystal was relaxed beforehand in r²SCAN+rVV10 in VASP. The learned potential PET-MAD ranked its faces and endings, and with D3 chose the arrangement, and but for magnetic metals and some other magnets set the film's thinning and inner displacements and each slab's far face, which DFT holds as they are. r²SCAN+rVV10 in our DFT code (PAW, 480 eV, dipole correction) relaxed up to 6 Å on each side of the interface, and the same atoms of each slab alone, for up to three pairs of endings. The values are those of the pair with the highest work of separation less the cost of its two cuts, which is the potential's. Band edges are those of the unstrained bulk crystals in HSE06, plus any spin–orbit shift from r²SCAN in VASP, lined up by the atoms' potentials in each slab's middle, and followed to the interface along any field there.", "check_against_measurements": {"summary": "The valence offsets were compared with published measurements on 103 pairs, whatever face was measured, and the conduction offsets on 40, many of them derived from measured gaps. They were 0.91 and 0.93 eV off (root mean square). Half of the valence offsets were within 0.38 eV, but 19 missed by over 1 eV, and the worst by 3.9 eV. Sorted afterwards, those with a face that is said to be made neutral by a partly filled plane, or with a warning of a field, did no better than predicting no change, and those with a gap of over 6 eV were about 1.2 eV off. The work and the dipole are unchecked. About a fifth of the library was added after this comparison: most of its magnets, ordered alloys and semimetals, every crystal of over 24 atoms, and those with Pr, Nd or a noble gas.", "properties": {"valence offset": {"bar": "missed, with a mean error in a change of 0.92 eV, against a bar of 0.35 and 1.76 for predicting no change", "least_change_taken_as_resolved": "0.95 eV"}, "conduction offset": {"bar": "missed, with a mean error in a change of 0.70 eV, against a bar of 0.35 and 1.42 for predicting no change", "least_change_taken_as_resolved": "0.95 eV"}}}, "known_limit": "Where a line on other endings gives only their values, their warnings weren't printed. Such an ending may have a field, charge in its bands, next to no gap or rearranged atoms, as about half of those in a test of junctions did. Our DFT code often warns that a k-mesh, which is shifted off Γ, lacks the crystal's symmetry. For 107 bulk crystals with that warning, the HSE06 gaps were within 0.1 eV of VASP's. Its effect on the slabs is untested.", "warnings": ["Nothing tests whether the two crystals would react, or whether this interface could be grown. Other faces, endings or oxygen contents can give very different values."], "caution": "Some of these results are doubtful; see the notes after them.", "substrate": {"formula": "Al5C3N", "space_group": "P6_3/mmc", "lattice_lengths_A": [3.322, 3.322, 20.757], "face": "(0001)", "cells_in_the_ending": 1, "outer_planes_before_relaxing": "AlC, Al at 2.2 Å", "hse06_gap_eV": 2.3, "r2scan_rvv10_gap_without_spin_orbit_coupling_eV": 1.8, "spin_orbit_coupling_included": false, "bare_ionisation_energy_eV": 4.83, "bare_electron_affinity_eV": 2.53}, "film": {"formula": "Sr2TiO4", "space_group": "I4/mmm", "lattice_lengths_A": [3.881, 3.881, 12.579], "face": "(001)", "cells_in_the_ending": 1, "outer_planes_before_relaxing": "SrO, TiO₂ at 2.0 Å", "note": "The lattice lengths are the unstrained crystal's, and the bare levels the strained film's.", "hse06_gap_eV": 3.53, "r2scan_rvv10_gap_without_spin_orbit_coupling_eV": 2.43, "spin_orbit_coupling_included": true, "bare_ionisation_energy_eV": 4.93, "bare_electron_affinity_eV": 1.39}, "fit": "3 cells of Sr₂TiO₄(001) on 5 of Al₅C₃N(0001), with [1-10] along [1-100], in 47.8 Å² and 153 atoms; the film is strained by +4.8% and +0.9% in the plane and −1.6% along its normal", "values": {"valence_offset_eV": -2.45, "conduction_offset_eV": -1.22, "work_of_separation_J_per_m2": 1.21, "shortest_distance_across_A": 1.91, "interface_dipole_eV": -2.35, "alignment": "staggered (type II), with the lower conduction edge in Sr₂TiO₄ and the higher valence edge in Al₅C₃N"}, "standard_errors": {}, "definitions": {"valence_offset_eV": "The film's valence edge less the substrate's.", "conduction_offset_eV": "The film's conduction edge less the substrate's.", "work_of_separation_J_per_m2": "The energy to part the interface into two relaxed slabs, with the film still strained.", "shortest_distance_across_A": "The shortest distance between an atom of the substrate and one of the film.", "interface_dipole_eV": "How far joining raises the film's levels against the substrate's, from where a common vacuum level puts them."}, "search": ["the learned potential PET-MAD, with D3's dispersion, relaxed 32 placings of 2 pairs of endings, and has a work of separation of 1.26 J/m² for this one", "Al₅C₃N ends, before relaxing and in one cell of its face, in AlC, Al at 2.2 Å", "Sr₂TiO₄ ends, before relaxing and in one cell of its face, in SrO, TiO₂ at 2.0 Å"], "other_endings": ["in the same DFT with Al₅C₃N ending in AlN, AlC at 2.1 Å, which ranks 0.06 J/m² behind: valence offset −2.77 eV, conduction offset −1.54 eV, dipole −3.11 eV and work of separation 1.15 J/m² (its joined cell's furthest atom, of Al, moved 0.63 Å; less sure, for charge in r²SCAN's own bands)"], "bonding": "shortest distance across 1.91 Å (O–Al, the film's atom first); contacts within 1.17 times their covalent radii and 0.7 Å of both atoms' shortest: O–Al 6.3 per nm² at 1.91–1.98 Å, Sr–C 6.3 per nm² at 2.70–2.84 Å, Sr–Al 4.2 per nm² at 2.95 Å", "structure": {"cell_A": [[0.0, 5.754, 0.0], [-8.306, -2.877, 0.0], [0.0, 0.0, 50.4]], "symbols": "Al N Al C Al C Al C Al Al N Al C Al C Al C Al Al N Al C Al C Al C Al Al N Al C Al C Al C Al Al N Al C Al C Al C Al Al N Al C Al C Al C Al Al N Al C Al C Al C Al Al N Al C Al C Al C Al Al N Al C Al C Al C Al Al N Al C Al C Al C Al O Sr Ti O O Sr O O Sr Ti O O Sr O O Sr Ti O O Sr O O Sr Ti O O Sr O O Sr Ti O O Sr O O Sr Ti O O Sr O O Sr Ti O O Sr O O Sr Ti O O Sr O O Sr Ti O O Sr O", "substrate_atoms": 90, "positions_from_the_learned_potential_A": [[-4.98, 0.96, 6.71], [-6.64, -0.0, 6.57], [-6.64, -0.0, 8.6], [-4.98, 0.96, 8.92], [-4.98, 0.96, 10.83], [-6.64, -0.0, 11.82], [-6.64, 1.92, 12.81], [-6.64, 1.92, 14.73], [-6.64, -0.0, 15.02], [-6.64, 1.92, 17.01], [-6.64, -0.0, 17.01], [-6.64, -0.0, 19.0], [-6.64, 1.92, 19.29], [-6.7, 1.94, 21.22], [-6.69, -0.0, 22.18], [-5.08, 0.92, 23.06], [-4.97, 1.0, 24.96], [-6.45, -0.02, 25.65], [-1.66, 0.96, 6.71], [-3.32, -0.0, 6.57], [-3.32, -0.0, 8.6], [-1.66, 0.96, 8.92], [-1.66, 0.96, 10.83], [-3.32, -0.0, 11.82], [-3.32, 1.92, 12.81], [-3.32, 1.92, 14.73], [-3.32, -0.0, 15.02], [-3.32, 1.92, 17.01], [-3.32, -0.0, 17.01], [-3.32, -0.0, 19.0], [-3.32, 1.92, 19.29], [-3.3, 1.86, 21.21], [-3.31, -0.01, 22.2], [-1.53, 1.03, 23.23], [-1.67, 0.94, 25.16], [-3.34, 0.02, 24.88], [-3.32, 3.83, 6.71], [-4.98, 2.87, 6.57], [-4.98, 2.87, 8.6], [-3.32, 3.83, 8.92], [-3.32, 3.84, 10.83], [-4.98, 2.88, 11.82], [-4.98, -0.96, 12.81], [-4.98, -0.96, 14.73], [-4.98, 2.88, 15.02], [-4.98, -0.96, 17.01], [-4.98, 2.88, 17.01], [-4.98, 2.88, 19.0], [-4.98, -0.96, 19.29], [-5.01, -1.01, 21.21], [-5.0, 2.87, 22.2], [-3.23, 3.8, 23.06], [-3.34, 3.88, 24.95], [-4.96, 2.9, 24.88], [-6.64, -1.92, 6.71], [-8.3, 2.87, 6.57], [-8.3, 2.87, 8.6], [-6.64, -1.92, 8.92], [-6.64, -1.92, 10.83], [0.0, 0.0, 11.82], [-0.0, 1.92, 12.81], [-0.0, 1.92, 14.73], [0.0, 0.0, 15.02], [-0.0, 1.92, 17.01], [0.0, 0.0, 17.01], [0.0, 0.0, 19.0], [-0.0, 1.92, 19.29], [-8.3, -0.9, 21.2], [-0.0, 0.01, 22.22], [-6.78, -1.85, 23.23], [-6.64, -1.94, 25.16], [-0.0, 5.73, 25.73], [-8.3, 0.96, 6.71], [-1.66, 2.87, 6.57], [-1.66, 2.87, 8.6], [-8.3, 0.96, 8.92], [-8.31, 0.96, 10.83], [-1.66, 2.88, 11.82], [-1.66, 4.8, 12.81], [-1.66, 4.8, 14.73], [-1.66, 2.88, 15.02], [-1.66, 4.8, 17.01], [-1.66, 2.88, 17.01], [-1.66, 2.88, 19.0], [-1.66, 4.8, 19.29], [-1.61, 4.82, 21.22], [-1.62, 2.88, 22.17], [-0.0, 3.82, 23.38], [-0.0, 3.75, 25.35], [-1.86, 2.85, 25.65], [-0.0, 5.7, 43.83], [-0.0, 3.09, 43.65], [-0.01, 0.16, 41.93], [-1.37, 1.48, 41.91], [-6.94, -1.4, 41.91], [-0.01, 3.02, 40.12], [-0.0, 5.74, 39.95], [-0.0, 2.95, 37.68], [-0.0, 0.07, 37.5], [-0.0, 2.95, 35.72], [-6.92, -1.37, 35.72], [-1.39, 1.51, 35.72], [-0.0, 0.07, 33.94], [-0.0, 2.94, 33.76], [-0.01, 5.71, 31.53], [-0.0, 3.01, 31.34], [-0.01, 0.13, 29.64], [-1.37, 1.47, 29.65], [-6.94, -1.41, 29.65], [-0.0, 3.02, 27.98], [-0.0, 0.06, 27.63], [-5.54, -0.05, 43.83], [-5.54, 3.09, 43.65], [-5.54, 0.16, 41.93], [-6.91, 1.48, 41.91], [-4.18, 1.48, 41.91], [-5.54, 3.02, 40.12], [-5.54, -0.02, 39.95], [-5.54, 2.95, 37.68], [-5.54, 0.07, 37.5], [-5.54, 2.95, 35.72], [-4.16, 1.51, 35.72], [-6.92, 1.51, 35.72], [-5.54, 0.07, 33.94], [-5.54, 2.94, 33.76], [-5.42, 0.03, 31.41], [-5.5, 2.97, 31.31], [-5.53, 0.12, 29.47], [-6.89, 1.51, 29.6], [-4.16, 1.48, 29.33], [-5.7, 3.03, 27.73], [-5.9, -0.04, 27.53], [-2.77, 2.82, 43.83], [-2.77, 0.21, 43.65], [-2.78, 3.04, 41.93], [-4.14, -1.4, 41.91], [-1.41, 4.36, 41.91], [-2.77, 0.14, 40.12], [-2.77, 2.86, 39.95], [-2.77, 0.07, 37.68], [-2.77, 2.95, 37.5], [-2.77, 0.07, 35.72], [-1.39, 4.38, 35.72], [-4.16, -1.37, 35.72], [-2.77, 2.95, 33.94], [-2.77, 0.07, 33.76], [-2.89, 2.91, 31.41], [-2.81, 0.09, 31.31], [-2.78, 3.0, 29.47], [-4.15, -1.4, 29.33], [-1.42, 4.38, 29.6], [-2.62, 0.15, 27.73], [-2.41, 2.84, 27.53]], "relaxed_positions_A": [[-4.98, 0.96, 6.71], [-6.64, -0.0, 6.57], [-6.64, -0.0, 8.6], [-4.98, 0.96, 8.92], [-4.98, 0.96, 10.83], [-6.64, 0.0, 11.82], [-6.64, 1.92, 12.81], [-6.64, 1.92, 14.73], [-6.64, 0.0, 15.02], [-6.64, 1.92, 17.01], [-6.64, 0.0, 17.01], [-6.64, 0.0, 19.0], [-6.64, 1.92, 19.29], [-6.7, 1.94, 21.22], [-6.69, -0.01, 22.19], [-5.07, 0.91, 23.07], [-4.97, 0.99, 24.96], [-6.45, -0.03, 25.68], [-1.66, 0.96, 6.71], [-3.32, -0.0, 6.57], [-3.32, -0.0, 8.6], [-1.66, 0.96, 8.92], [-1.66, 0.96, 10.83], [-3.32, 0.0, 11.82], [-3.32, 1.92, 12.81], [-3.32, 1.92, 14.73], [-3.32, 0.0, 15.02], [-3.32, 1.92, 17.01], [-3.32, 0.0, 17.01], [-3.32, 0.0, 19.0], [-3.32, 1.92, 19.29], [-3.3, 1.86, 21.2], [-3.31, -0.01, 22.2], [-1.53, 1.02, 23.25], [-1.67, 0.93, 25.18], [-3.34, 0.01, 24.89], [-3.32, 3.83, 6.71], [-4.98, 2.87, 6.57], [-4.98, 2.87, 8.6], [-3.32, 3.83, 8.92], [-3.32, 3.84, 10.83], [-4.98, 2.88, 11.82], [-4.98, -0.96, 12.81], [-4.98, -0.96, 14.73], [-4.98, 2.88, 15.02], [-4.98, -0.96, 17.01], [-4.98, 2.88, 17.01], [-4.98, 2.88, 19.0], [-4.98, -0.96, 19.29], [-5.01, -1.02, 21.2], [-5.0, 2.86, 22.2], [-3.23, 3.79, 23.07], [-3.34, 3.86, 24.96], [-4.96, 2.88, 24.89], [-6.64, -1.92, 6.71], [-8.3, 2.87, 6.57], [-8.3, 2.87, 8.6], [-6.64, -1.92, 8.92], [-6.64, -1.92, 10.83], [0.0, 0.0, 11.82], [0.0, 1.92, 12.81], [0.0, 1.92, 14.73], [0.0, 0.0, 15.02], [0.0, 1.92, 17.01], [0.0, 0.0, 17.01], [0.0, 0.0, 19.0], [0.0, 1.92, 19.29], [-8.31, -0.89, 21.2], [-0.0, 0.0, 22.24], [-6.78, -1.85, 23.25], [-6.63, -1.95, 25.18], [0.0, 5.73, 25.76], [-8.3, 0.96, 6.71], [-1.66, 2.87, 6.57], [-1.66, 2.87, 8.6], [-8.3, 0.96, 8.92], [-8.31, 0.96, 10.83], [-1.66, 2.88, 11.82], [-1.66, 4.8, 12.81], [-1.66, 4.8, 14.73], [-1.66, 2.88, 15.02], [-1.66, 4.8, 17.01], [-1.66, 2.88, 17.01], [-1.66, 2.88, 19.0], [-1.66, 4.8, 19.29], [-1.61, 4.82, 21.22], [-1.62, 2.87, 22.19], [-0.0, 3.83, 23.41], [-0.0, 3.74, 25.39], [-1.86, 2.85, 25.67], [-0.0, 5.71, 43.84], [-0.0, 3.1, 43.66], [-0.01, 0.18, 41.93], [-1.37, 1.49, 41.92], [-6.94, -1.38, 41.92], [-0.0, 3.03, 40.12], [-0.0, 5.75, 39.96], [-0.0, 2.96, 37.68], [-0.0, 0.08, 37.5], [-0.0, 2.96, 35.72], [-6.92, -1.36, 35.72], [-1.39, 1.52, 35.72], [-0.0, 0.08, 33.94], [-0.0, 2.96, 33.76], [-0.0, 5.71, 31.56], [-0.0, 3.03, 31.35], [-0.0, 0.16, 29.67], [-1.37, 1.49, 29.68], [-6.94, -1.39, 29.68], [-0.0, 3.04, 27.99], [-0.0, 0.09, 27.66], [-5.54, -0.04, 43.84], [-5.54, 3.1, 43.66], [-5.54, 0.18, 41.93], [-6.91, 1.49, 41.92], [-4.18, 1.49, 41.92], [-5.54, 3.03, 40.12], [-5.54, -0.0, 39.96], [-5.54, 2.96, 37.68], [-5.54, 0.08, 37.5], [-5.54, 2.96, 35.72], [-4.15, 1.52, 35.72], [-6.92, 1.52, 35.72], [-5.54, 0.08, 33.94], [-5.54, 2.96, 33.76], [-5.43, 0.05, 31.45], [-5.5, 2.98, 31.32], [-5.53, 0.15, 29.5], [-6.89, 1.52, 29.61], [-4.16, 1.49, 29.37], [-5.69, 3.06, 27.75], [-5.9, -0.04, 27.57], [-2.77, 2.84, 43.84], [-2.77, 0.22, 43.66], [-2.77, 3.05, 41.93], [-4.14, -1.39, 41.92], [-1.41, 4.37, 41.92], [-2.77, 0.15, 40.12], [-2.77, 2.87, 39.96], [-2.77, 0.08, 37.68], [-2.77, 2.96, 37.5], [-2.77, 0.08, 35.72], [-1.39, 4.4, 35.72], [-4.15, -1.36, 35.72], [-2.77, 2.96, 33.94], [-2.77, 0.08, 33.76], [-2.88, 2.93, 31.45], [-2.81, 0.11, 31.32], [-2.78, 3.02, 29.5], [-4.15, -1.38, 29.37], [-1.42, 4.4, 29.61], [-2.62, 0.18, 27.75], [-2.41, 2.83, 27.57]], "largest_force_eV_per_A": 0.02}, "notes_on_the_results": {"warnings": ["The slab of Sr₂TiO₄ carries a field, by which its levels are put 0.14 eV lower at the interface than in its middle. The values are less sure for that."]}, "run_times": ["structure search with the learned potential PET-MAD and D3 (153 atoms): 387 s on 16 vCPUs (AMD EPYC).", "r²SCAN+rVV10 potentials and edges of a bulk crystal in our DFT code, 2 runs (7 to 18 atoms): 4 to 10 s each on 16 vCPUs (AMD EPYC).", "HSE06 band edges of a bulk crystal in our DFT code, 2 runs (7 to 18 atoms): 5 to 8 s each on 16 vCPUs (AMD EPYC).", "r²SCAN+rVV10 relaxation of a slab in our DFT code, 5 runs (63 to 153 atoms): 40 to 272 s each on 16 vCPUs (AMD EPYC, Intel Xeon).", "r²SCAN+rVV10 single point of a slab in our DFT code, 5 runs (63 to 153 atoms): 37 to 153 s each on 16 vCPUs (AMD EPYC, Intel Xeon)."]}